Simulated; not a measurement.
{"material": "Pnma FeB(110) on Fm-3m MnO(100)", "family": "metals on semiconductors and insulators", "design": {"substrate": "MnO", "film": "FeB", "fit": 1}, "method": "One abrupt interface between two stoichiometric slabs in vacuum, at 0 K, with the film strained to the substrate. Indices are on the axes of each space group's standard setting. Each crystal was relaxed beforehand in r²SCAN+rVV10 in VASP. The learned potential PET-MAD ranked its faces and endings, and with D3 chose the arrangement, and but for magnetic metals and some other magnets set the film's thinning and inner displacements and each slab's far face, which DFT holds as they are. r²SCAN+rVV10 in our DFT code (PAW, 480 eV, dipole correction) relaxed up to 6 Å on each side of the interface, and the same atoms of each slab alone, for up to three pairs of endings. The values are those of the pair with the highest work of separation less the cost of its two cuts, which is the potential's less what the bare slabs gain in DFT. Band edges are those of the unstrained bulk crystals in HSE06, plus any spin–orbit shift from r²SCAN in VASP, lined up by the atoms' potentials in each slab's middle, and followed to the interface along any field there.", "check_against_measurements": {"summary": "The barriers were compared with published measurements on 249 pairs, whatever face was measured and with a pair's two barriers related by its measured gap, and were 0.45 eV off for electrons and 0.53 for holes (root mean square), with the largest misses on wide gaps. Their differences between two substrates under one metal beat predicting none, though for electrons only narrowly without the gaps of over 5 eV, but those between two metals on one substrate didn't: they were 0.44 eV off against 0.38, though 70% of those measured at 0.2 eV or more had the right sign. The works were compared with those of 62 pairs, mostly from liquid drops on ceramics or glass and then raised by 28% (the median by which the solid metals' calculated surface energies exceed their liquids' measured surface tensions), and were 0.76 J/m² too high on average, most of all on nitrides, SiC and diamond, and their differences were worse than predicting none (1.04 against 0.54 J/m²). The dipole is unchecked. Where two metals' barriers were calculated to differ by 0.65 eV or more, the measured difference was typically a third of that, so a ranking of metals is the calculation's, and may not hold in real contacts. The 25 electron barriers that were calculated at 0.6 eV or less, with 1.5 eV or more for holes, were 0.5 eV too low on average. About a fifth of the library was added after this comparison: most of its magnets, ordered alloys and semimetals, every crystal of over 24 atoms, and those with Pr, Nd or a noble gas. Eleven electron barriers with those metals, seven of them Cr's, were then 0.77 eV off, or 0.43 without Cr on BN, which was 2.2 eV too low. Three more were stopped unfinished.", "properties": {"electron barrier": {"bar": "missed, with an error in a change of substrate of 0.63 eV, against a bar of 0.40 and 1.31 for predicting no change", "least_change_taken_as_resolved": "0.65 eV"}, "hole barrier": {"bar": "missed, with an error in a change of substrate of 0.80 eV, against a bar of 0.40 and 1.71 for predicting no change", "least_change_taken_as_resolved": "0.8 eV"}}, "failed": {"a barrier's change between two metals on one substrate": "an error of 0.44 eV, against a bar of 0.40 and 0.38 for predicting no change", "work of separation": "an error in a change of 1.04 J/m², against a bar of 0.45 and 0.54 for predicting no change"}}, "known_limit": "Against measurements of liquid metals on crystals with a gap, this method's works of separation did worse than predicting no change. They are those of ideal, clean faces, and can be many times the measured ones, above all on diamond, SiC and nitrides. Our DFT code often warns that a k-mesh, which is shifted off Γ, lacks the crystal's symmetry. For 107 bulk crystals with that warning, the HSE06 gaps were within 0.1 eV of VASP's. Its effect on the slabs is untested.", "warnings": ["r²SCAN often makes a magnetic metal's moments too large, as it may FeB's.", "HSE06 can miss a magnet's gap by over 1 eV. It makes those of iron(III)'s and chromium(III)'s oxides too wide, and those of manganese(II)'s compounds too narrow.", "Only one relative direction of the two magnets' spins was tried.", "Nothing tests how far the two crystals would react in time, or whether this interface could be grown. Other faces, endings or oxygen contents can give very different values."], "caution": "Some of these results are doubtful; see the notes after them.", "substrate": {"formula": "MnO", "space_group": "Fm-3m", "lattice_lengths_A": [4.399, 4.399, 4.399], "face": "(100)", "cells_in_the_ending": 1, "outer_planes_before_relaxing": "Mn₂O₂, Mn₂O₂ at 2.2 Å", "on_the_relaxed_bare_face": "each element's outermost atom lies at a depth of 0.0 Å for O and 0.0 Å for Mn", "space_group_note": "The group is that without the spins. The cell was relaxed in a magnetic order of lower symmetry.", "hse06_gap_eV": 3.01, "r2scan_rvv10_gap_without_spin_orbit_coupling_eV": 1.68, "spin_orbit_coupling_included": false, "bare_ionisation_energy_eV": 5.03, "bare_electron_affinity_eV": 2.02}, "film": {"formula": "FeB", "space_group": "Pnma", "lattice_lengths_A": [5.477, 2.916, 4.067], "face": "(110)", "cells_in_the_ending": 1, "outer_planes_before_relaxing": "Fe, B₂ at 0.5 Å, Fe at 0.9 Å, Fe at 1.3 Å", "on_the_relaxed_bare_face": "each element's outermost atom lies at a depth of 0.0 Å for Fe and 0.2 Å for B", "note": "The lattice lengths are the unstrained crystal's, and the bare levels the strained film's.", "bare_work_function_eV": 4.85}, "fit": "3 cells of FeB(110) on 4 of MnO(100), with [1-10] along [011], in 77.4 Å² and 252 atoms; the film is strained by +1.2% and +0.9% in the plane and −1.2% along its normal", "values": {"electron_barrier_eV": 1.27, "hole_barrier_eV": 1.74, "work_of_separation_J_per_m2": 1.6, "shortest_distance_across_A": 1.97, "interface_dipole_eV": 1.55}, "standard_errors": {}, "definitions": {"electron_barrier_eV": "The substrate's conduction edge less the Fermi level.", "hole_barrier_eV": "The Fermi level less the substrate's valence edge.", "work_of_separation_J_per_m2": "The energy to part the interface into two relaxed slabs, with the film still strained.", "shortest_distance_across_A": "The shortest distance between an atom of the substrate and one of the film.", "interface_dipole_eV": "How far joining raises the film's levels against the substrate's, from where a common vacuum level puts them."}, "search": ["the learned potential PET-MAD, with D3's dispersion, relaxed 32 placings of 2 pairs of endings, and has a work of separation of 1.22 J/m² for this one", "MnO ends, before relaxing and in one cell of its face, in Mn₂O₂, Mn₂O₂ at 2.2 Å", "FeB ends, before relaxing and in one cell of its face, in Fe, B₂ at 0.5 Å, Fe at 0.9 Å, Fe at 1.3 Å", "the potential has no spin, and was given Mg in place of Mn and Cr in place of Fe", "in the search, magnetic MnO kept its bulk's structure throughout", "in the search, magnetic FeB kept its bulk's structure throughout"], "other_endings": ["in the same DFT with FeB ending in B, Fe at 0.4 Å, Fe at 0.7 Å, B₂ at 1.2 Å (the cut goes through a plane of B₂, and leaves it partly filled, with B), which ranks 0.13 J/m² behind: electron barrier 1.47 eV, hole barrier 1.54 eV, dipole +1.44 eV and work of separation 1.71 J/m², with a bare work function of 4.93 eV for FeB and B–O nearest across (its joined cell's furthest atom, of Mn, moved 0.82 Å; less sure, for an unsettled relaxation)"], "bonding": "shortest distance across 1.97 Å (Fe–O, the film's atom first); contacts within 1.17 times their covalent radii and 0.7 Å of both atoms' shortest: Fe–O 3.9 per nm² at 1.97–2.07 Å, B–Mn 6.5 per nm² at 2.24–2.49 Å, Fe–Mn 9.0 per nm² at 2.64–3.04 Å", "magnetism": ["bulk MnO is antiferromagnetic, with 4.4 µB on Mn, which came lowest from 3 collinear starts in VASP's r²SCAN before it was relaxed, by 50 meV for each magnetic atom; longer and non-collinear orders weren't tried, and the real crystal's may differ", "in our DFT code's spheres, which differ from VASP's, its magnetic atoms nearest the interface have 3.7 to 4.1 µB on Mn, against 4.1 µB on Mn at the bare face; inside the slab they have 4.1 to 4.2 µB on Mn", "MnO's cells are counted as magnetic ones, and its slab's moments needn't cancel", "bulk FeB is ferromagnetic, with 2.2 µB on Fe and 2.0 µB for each formula unit, which came lowest from 10 collinear starts in VASP's r²SCAN before it was relaxed, by 5 meV for each magnetic atom; longer and non-collinear orders weren't tried, and the real crystal's may differ", "in our DFT code's spheres, which differ from VASP's, its magnetic atoms nearest the interface have 1.9 to 2.4 µB on Fe, against 2.2 to 2.5 µB on Fe at the bare face; inside the slab they have 2.1 to 2.2 µB on Fe", "with spins started as in the bulk, the joined cell has 116.6 µB, and its parts 117.9"], "moments_of_the_structures_atoms_bohr_magnetons": [4.16, 0.04, -4.16, -0.04, 4.16, -0.01, -4.16, 0.01, 4.16, 0.0, -4.16, -0.0, 4.16, -0.0, -4.16, -0.0, 4.16, -0.0, -4.16, -0.0, 4.12, 0.0, -4.16, 0.0, 4.12, 0.01, -4.14, -0.0, 4.0, 0.01, -4.06, -0.02, 3.88, -0.02, -3.69, -0.01, 4.16, 0.04, -4.16, -0.04, 4.16, -0.01, -4.16, 0.01, 4.16, 0.0, -4.16, -0.0, 4.16, 0.0, -4.16, 0.0, 4.16, 0.0, -4.16, 0.0, 4.16, -0.0, -4.16, 0.0, 4.14, -0.02, -4.13, 0.0, 4.01, 0.0, -4.02, 0.01, 3.92, -0.01, -3.93, 0.01, 4.16, 0.04, -4.16, -0.04, 4.16, -0.01, -4.16, 0.01, 4.16, 0.0, -4.16, -0.0, 4.16, -0.0, -4.16, -0.0, 4.16, 0.0, -4.16, -0.0, 4.16, 0.0, -4.15, 0.0, 4.11, 0.0, -4.13, 0.01, 4.11, 0.01, -3.17, 0.02, 3.91, 0.02, -3.94, 0.09, 4.16, 0.04, -4.16, -0.04, 4.16, -0.01, -4.16, 0.01, 4.16, 0.0, -4.16, -0.0, 4.16, 0.0, -4.16, 0.0, 4.16, -0.0, -4.16, 0.0, 4.16, -0.0, -4.16, 0.0, 4.15, -0.01, -4.09, 0.0, 4.1, -0.03, -4.07, 0.01, 3.95, 0.02, -4.07, 0.07, 2.78, -0.12, -0.15, 2.31, 2.4, -0.05, -0.06, 2.23, 2.19, -0.07, -0.06, 2.1, 2.13, -0.05, -0.05, 2.16, 2.15, -0.05, -0.05, 2.17, 2.14, -0.05, -0.05, 2.17, 2.17, -0.06, -0.07, 2.18, 2.28, -0.06, -0.05, 2.31, 1.93, -0.13, -0.02, 2.4, 2.79, -0.12, -0.15, 2.31, 2.39, -0.05, -0.06, 2.23, 2.19, -0.07, -0.05, 2.11, 2.14, -0.05, -0.05, 2.14, 2.15, -0.05, -0.05, 2.17, 2.15, -0.05, -0.06, 2.12, 2.19, -0.06, -0.06, 2.13, 2.32, -0.07, -0.05, 2.3, 2.14, -0.06, -0.1, 2.44, 2.79, -0.12, -0.15, 2.3, 2.39, -0.05, -0.06, 2.23, 2.19, -0.07, -0.06, 2.11, 2.13, -0.06, -0.05, 2.13, 2.15, -0.05, -0.05, 2.12, 2.11, -0.06, -0.05, 2.09, 2.18, -0.07, -0.06, 2.13, 2.06, -0.04, -0.05, 2.29, 1.89, -0.1, -0.14, 2.18], "structure": {"cell_A": [[6.282, 0.0, 0.0], [0.0, 12.316, 0.0], [0.0, 0.0, 44.8]], "symbols": "Mn O Mn O Mn O Mn O Mn O Mn O Mn O Mn O Mn O Mn O Mn O Mn O Mn O Mn O Mn O Mn O Mn O Mn O Mn O Mn O Mn O Mn O Mn O Mn O Mn O Mn O Mn O Mn O Mn O Mn O Mn O Mn O Mn O Mn O Mn O Mn O Mn O Mn O Mn O Mn O Mn O Mn O Mn O Mn O Mn O Mn O Mn O Mn O Mn O Mn O Mn O Mn O Mn O Mn O Mn O Mn O Mn O Mn O Mn O Mn O Mn O Mn O Mn O Mn O Mn O Mn O Mn O Mn O Mn O Mn O Mn O Mn O Fe B B Fe Fe B B Fe Fe B B Fe Fe B B Fe Fe B B Fe Fe B B Fe Fe B B Fe Fe B B Fe Fe B B Fe Fe B B Fe Fe B B Fe Fe B B Fe Fe B B Fe Fe B B Fe Fe B B Fe Fe B B Fe Fe B B Fe Fe B B Fe Fe B B Fe Fe B B Fe Fe B B Fe Fe B B Fe Fe B B Fe Fe B B Fe Fe B B Fe Fe B B Fe Fe B B Fe", "substrate_atoms": 144, "positions_from_the_learned_potential_A": [[0.0, 5.66, 7.04], [1.57, 1.04, 7.04], [0.0, 2.58, 7.04], [1.57, 4.12, 7.04], [1.57, 1.1, 9.24], [0.0, 2.64, 9.24], [1.57, 4.18, 9.24], [0.0, 5.72, 9.24], [0.0, 2.7, 11.43], [1.57, 4.24, 11.43], [0.0, 5.78, 11.43], [1.57, 1.16, 11.43], [1.57, 4.3, 13.63], [0.0, 5.84, 13.63], [1.57, 1.23, 13.63], [0.0, 2.76, 13.63], [0.0, 5.91, 15.83], [1.57, 1.29, 15.83], [0.0, 2.83, 15.83], [1.57, 4.37, 15.83], [1.57, 1.35, 18.03], [0.0, 2.89, 18.03], [1.57, 4.43, 18.03], [0.0, 5.97, 18.03], [0.0, 2.95, 20.23], [1.57, 4.49, 20.23], [0.0, 6.03, 20.23], [1.57, 1.41, 20.23], [1.57, 4.56, 22.43], [0.0, 6.1, 22.43], [1.57, 1.48, 22.43], [0.0, 3.02, 22.43], [0.0, 0.0, 24.62], [1.57, 1.54, 24.62], [0.0, 3.08, 24.62], [1.57, 4.62, 24.62], [0.0, 11.81, 7.04], [1.57, 7.2, 7.04], [0.0, 8.73, 7.04], [1.57, 10.27, 7.04], [1.57, 7.26, 9.24], [0.0, 8.8, 9.24], [1.57, 10.34, 9.24], [0.0, 11.88, 9.24], [0.0, 8.86, 11.43], [1.57, 10.4, 11.43], [0.0, 11.94, 11.43], [1.57, 7.32, 11.43], [1.57, 10.46, 13.63], [0.0, 12.0, 13.63], [1.57, 7.38, 13.63], [0.0, 8.92, 13.63], [0.0, 12.06, 15.83], [1.57, 7.45, 15.83], [0.0, 8.99, 15.83], [1.57, 10.53, 15.83], [1.57, 7.51, 18.03], [0.0, 9.05, 18.03], [1.57, 10.59, 18.03], [0.0, 12.13, 18.03], [0.0, 9.11, 20.23], [1.57, 10.65, 20.23], [0.0, 12.19, 20.23], [1.57, 7.57, 20.23], [1.57, 10.71, 22.43], [0.0, 12.25, 22.43], [1.57, 7.63, 22.43], [0.0, 9.17, 22.43], [6.28, 6.16, 24.62], [1.57, 7.7, 24.62], [0.0, 9.24, 24.62], [1.57, 10.78, 24.62], [3.14, 5.66, 7.04], [4.71, 1.04, 7.04], [3.14, 2.58, 7.04], [4.71, 4.12, 7.04], [4.71, 1.1, 9.24], [3.14, 2.64, 9.24], [4.71, 4.18, 9.24], [3.14, 5.72, 9.24], [3.14, 2.7, 11.43], [4.71, 4.24, 11.43], [3.14, 5.78, 11.43], [4.71, 1.16, 11.43], [4.71, 4.3, 13.63], [3.14, 5.84, 13.63], [4.71, 1.23, 13.63], [3.14, 2.76, 13.63], [3.14, 5.91, 15.83], [4.71, 1.29, 15.83], [3.14, 2.83, 15.83], [4.71, 4.37, 15.83], [4.71, 1.35, 18.03], [3.14, 2.89, 18.03], [4.71, 4.43, 18.03], [3.14, 5.97, 18.03], [3.14, 2.95, 20.23], [4.71, 4.49, 20.23], [3.14, 6.03, 20.23], [4.71, 1.41, 20.23], [4.71, 4.56, 22.43], [3.14, 6.1, 22.43], [4.71, 1.48, 22.43], [3.14, 3.02, 22.43], [3.14, 0.0, 24.62], [4.71, 1.54, 24.62], [3.14, 3.08, 24.62], [4.71, 4.62, 24.62], [3.14, 11.81, 7.04], [4.71, 7.2, 7.04], [3.14, 8.73, 7.04], [4.71, 10.27, 7.04], [4.71, 7.26, 9.24], [3.14, 8.8, 9.24], [4.71, 10.34, 9.24], [3.14, 11.88, 9.24], [3.14, 8.86, 11.43], [4.71, 10.4, 11.43], [3.14, 11.94, 11.43], [4.71, 7.32, 11.43], [4.71, 10.46, 13.63], [3.14, 12.0, 13.63], [4.71, 7.38, 13.63], [3.14, 8.92, 13.63], [3.14, 12.06, 15.83], [4.71, 7.45, 15.83], [3.14, 8.99, 15.83], [4.71, 10.53, 15.83], [4.71, 7.51, 18.03], [3.14, 9.05, 18.03], [4.71, 10.59, 18.03], [3.14, 12.13, 18.03], [3.14, 9.11, 20.23], [4.71, 10.65, 20.23], [3.14, 12.19, 20.23], [4.71, 7.57, 20.23], [4.71, 10.71, 22.43], [3.14, 12.25, 22.43], [4.71, 7.63, 22.43], [3.14, 9.17, 22.43], [3.14, 6.16, 24.62], [4.71, 7.7, 24.62], [3.14, 9.24, 24.62], [4.71, 10.78, 24.62], [4.06, 9.48, 37.76], [3.36, 11.52, 37.4], [6.15, 9.46, 37.22], [5.45, 11.53, 36.85], [1.61, 10.56, 36.49], [0.91, 0.31, 36.13], [3.7, 10.58, 35.95], [3.0, 0.29, 35.58], [5.45, 9.48, 35.22], [4.75, 11.52, 34.86], [1.25, 9.46, 34.67], [0.55, 11.53, 34.31], [3.0, 10.56, 33.95], [2.3, 0.31, 33.58], [5.09, 10.58, 33.4], [4.39, 0.29, 33.04], [0.55, 9.48, 32.68], [6.13, 11.52, 32.31], [2.64, 9.46, 32.13], [1.94, 11.53, 31.77], [4.39, 10.56, 31.41], [3.68, 0.31, 31.04], [0.19, 10.58, 30.86], [5.78, 0.29, 30.5], [1.94, 9.48, 30.13], [1.24, 11.52, 29.77], [4.03, 9.46, 29.59], [3.33, 11.53, 29.22], [5.77, 10.56, 28.86], [5.07, 0.31, 28.5], [1.58, 10.58, 28.32], [0.88, 0.29, 27.95], [3.33, 9.48, 27.59], [2.62, 11.52, 27.23], [5.42, 9.46, 27.05], [4.72, 11.53, 26.68], [4.06, 1.27, 37.76], [3.36, 3.3, 37.4], [6.15, 1.25, 37.22], [5.45, 3.32, 36.85], [1.61, 2.35, 36.49], [0.91, 4.42, 36.13], [3.7, 2.36, 35.95], [3.0, 4.4, 35.58], [5.45, 1.27, 35.22], [4.75, 3.3, 34.86], [1.25, 1.25, 34.67], [0.55, 3.32, 34.31], [3.0, 2.35, 33.95], [2.3, 4.42, 33.58], [5.09, 2.36, 33.4], [4.39, 4.4, 33.04], [0.55, 1.27, 32.68], [6.13, 3.3, 32.31], [2.64, 1.25, 32.13], [1.94, 3.32, 31.77], [4.39, 2.35, 31.41], [3.68, 4.42, 31.04], [0.19, 2.36, 30.86], [5.78, 4.4, 30.5], [1.94, 1.27, 30.13], [1.24, 3.3, 29.77], [4.03, 1.25, 29.59], [3.33, 3.32, 29.22], [5.77, 2.35, 28.86], [5.07, 4.42, 28.5], [1.58, 2.36, 28.32], [0.88, 4.4, 27.95], [3.33, 1.27, 27.59], [2.62, 3.3, 27.23], [5.42, 1.25, 27.05], [4.72, 3.32, 26.68], [4.06, 5.38, 37.76], [3.36, 7.41, 37.4], [6.15, 5.36, 37.22], [5.45, 7.43, 36.85], [1.61, 6.45, 36.49], [0.91, 8.52, 36.13], [3.7, 6.47, 35.95], [3.0, 8.5, 35.58], [5.45, 5.38, 35.22], [4.75, 7.41, 34.86], [1.25, 5.36, 34.67], [0.55, 7.43, 34.31], [3.0, 6.45, 33.95], [2.3, 8.52, 33.58], [5.09, 6.47, 33.4], [4.39, 8.5, 33.04], [0.55, 5.38, 32.68], [6.13, 7.41, 32.31], [2.64, 5.36, 32.13], [1.94, 7.43, 31.77], [4.39, 6.45, 31.41], [3.68, 8.52, 31.04], [0.19, 6.47, 30.86], [5.78, 8.5, 30.5], [1.94, 5.38, 30.13], [1.24, 7.41, 29.77], [4.03, 5.36, 29.59], [3.33, 7.43, 29.22], [5.77, 6.45, 28.86], [5.07, 8.52, 28.5], [1.58, 6.47, 28.32], [0.88, 8.5, 27.95], [3.33, 5.38, 27.59], [2.62, 7.41, 27.23], [5.42, 5.36, 27.05], [4.72, 7.43, 26.68]], "relaxed_positions_A": [[0.0, 5.66, 7.04], [1.57, 1.04, 7.04], [0.0, 2.58, 7.04], [1.57, 4.12, 7.04], [1.57, 1.1, 9.24], [0.0, 2.64, 9.24], [1.57, 4.18, 9.24], [0.0, 5.72, 9.24], [0.0, 2.7, 11.43], [1.57, 4.24, 11.43], [0.0, 5.78, 11.43], [1.57, 1.16, 11.43], [1.57, 4.3, 13.63], [0.0, 5.84, 13.63], [1.57, 1.23, 13.63], [0.0, 2.76, 13.63], [0.0, 5.91, 15.83], [1.57, 1.29, 15.83], [0.0, 2.83, 15.83], [1.57, 4.37, 15.83], [1.57, 1.35, 18.03], [0.0, 2.89, 18.03], [1.57, 4.43, 18.03], [0.0, 5.97, 18.03], [-0.02, 2.97, 20.22], [1.55, 4.5, 20.23], [-0.04, 6.04, 20.26], [1.53, 1.4, 20.18], [1.53, 4.61, 22.39], [-0.09, 6.04, 22.48], [1.54, 1.44, 22.31], [-0.04, 2.98, 22.38], [-0.08, 0.18, 24.68], [1.48, 1.53, 24.42], [0.08, 2.96, 24.52], [1.53, 4.58, 24.46], [0.0, 11.81, 7.04], [1.57, 7.2, 7.04], [0.0, 8.73, 7.04], [1.57, 10.27, 7.04], [1.57, 7.26, 9.24], [0.0, 8.8, 9.24], [1.57, 10.34, 9.24], [0.0, 11.88, 9.24], [0.0, 8.86, 11.43], [1.57, 10.4, 11.43], [0.0, 11.94, 11.43], [1.57, 7.32, 11.43], [1.57, 10.46, 13.63], [0.0, 12.0, 13.63], [1.57, 7.38, 13.63], [0.0, 8.92, 13.63], [0.0, 12.06, 15.83], [1.57, 7.45, 15.83], [0.0, 8.99, 15.83], [1.57, 10.53, 15.83], [1.57, 7.51, 18.03], [0.0, 9.05, 18.03], [1.57, 10.59, 18.03], [0.0, 12.13, 18.03], [-0.04, 9.08, 20.28], [1.53, 10.61, 20.24], [-0.03, 12.14, 20.22], [1.55, 7.56, 20.27], [1.52, 10.69, 22.44], [-0.14, 12.31, 22.38], [1.51, 7.65, 22.5], [-0.08, 9.17, 22.48], [6.24, 6.01, 24.8], [1.43, 7.66, 24.56], [0.01, 9.36, 24.86], [1.55, 10.76, 24.5], [3.14, 5.66, 7.04], [4.71, 1.04, 7.04], [3.14, 2.58, 7.04], [4.71, 4.12, 7.04], [4.71, 1.1, 9.24], [3.14, 2.64, 9.24], [4.71, 4.18, 9.24], [3.14, 5.72, 9.24], [3.14, 2.7, 11.43], [4.71, 4.24, 11.43], [3.14, 5.78, 11.43], [4.71, 1.16, 11.43], [4.71, 4.3, 13.63], [3.14, 5.84, 13.63], [4.71, 1.23, 13.63], [3.14, 2.76, 13.63], [3.14, 5.91, 15.83], [4.71, 1.29, 15.83], [3.14, 2.83, 15.83], [4.71, 4.37, 15.83], [4.71, 1.35, 18.03], [3.14, 2.89, 18.03], [4.71, 4.43, 18.03], [3.14, 5.97, 18.03], [3.11, 2.98, 20.2], [4.7, 4.49, 20.22], [3.13, 6.04, 20.27], [4.68, 1.41, 20.32], [4.65, 4.54, 22.46], [3.12, 6.05, 22.46], [4.61, 1.42, 22.32], [3.17, 2.94, 22.36], [2.93, -0.02, 24.78], [4.48, 1.37, 24.14], [3.03, 2.98, 24.64], [4.79, 4.12, 24.66], [3.14, 11.81, 7.04], [4.71, 7.2, 7.04], [3.14, 8.73, 7.04], [4.71, 10.27, 7.04], [4.71, 7.26, 9.24], [3.14, 8.8, 9.24], [4.71, 10.34, 9.24], [3.14, 11.88, 9.24], [3.14, 8.86, 11.43], [4.71, 10.4, 11.43], [3.14, 11.94, 11.43], [4.71, 7.32, 11.43], [4.71, 10.46, 13.63], [3.14, 12.0, 13.63], [4.71, 7.38, 13.63], [3.14, 8.92, 13.63], [3.14, 12.06, 15.83], [4.71, 7.45, 15.83], [3.14, 8.99, 15.83], [4.71, 10.53, 15.83], [4.71, 7.51, 18.03], [3.14, 9.05, 18.03], [4.71, 10.59, 18.03], [3.14, 12.13, 18.03], [3.12, 9.08, 20.29], [4.68, 10.62, 20.23], [3.1, 12.13, 20.2], [4.69, 7.56, 20.25], [4.65, 10.71, 22.51], [3.06, 12.2, 22.33], [4.67, 7.62, 22.54], [3.13, 9.14, 22.54], [2.87, 6.17, 24.87], [4.63, 7.39, 24.65], [2.98, 9.22, 24.85], [4.76, 10.89, 24.64], [4.19, 9.54, 37.62], [3.49, 11.57, 37.26], [6.29, 9.52, 37.08], [5.58, 11.59, 36.71], [1.75, 10.62, 36.35], [1.05, 0.37, 35.99], [3.84, 10.63, 35.8], [3.14, 0.35, 35.44], [5.58, 9.54, 35.08], [4.88, 11.57, 34.71], [1.39, 9.52, 34.53], [0.69, 11.59, 34.17], [3.13, 10.62, 33.81], [2.43, 0.37, 33.44], [5.22, 10.63, 33.26], [4.52, 0.35, 32.9], [0.69, 9.54, 32.54], [6.27, 11.57, 32.17], [2.78, 9.52, 31.99], [2.08, 11.59, 31.63], [4.52, 10.61, 31.27], [3.81, 0.38, 30.88], [0.34, 10.64, 30.71], [5.91, 0.34, 30.32], [2.06, 9.56, 29.98], [1.37, 11.56, 29.58], [4.16, 9.51, 29.47], [3.47, 11.57, 29.1], [5.9, 10.61, 28.68], [5.19, 0.35, 28.28], [1.68, 10.67, 28.02], [0.98, 0.39, 27.79], [3.39, 9.53, 27.58], [2.73, 11.66, 27.06], [5.48, 9.42, 26.94], [4.72, 11.44, 26.63], [4.19, 1.33, 37.62], [3.49, 3.36, 37.26], [6.29, 1.31, 37.08], [5.58, 3.38, 36.71], [1.75, 2.4, 36.35], [1.05, 4.48, 35.99], [3.84, 2.42, 35.8], [3.14, 4.46, 35.44], [5.58, 1.33, 35.08], [4.88, 3.36, 34.71], [1.39, 1.31, 34.53], [0.69, 3.38, 34.17], [3.13, 2.4, 33.81], [2.43, 4.48, 33.44], [5.22, 2.42, 33.26], [4.52, 4.46, 32.9], [0.69, 1.33, 32.54], [6.27, 3.36, 32.17], [2.78, 1.31, 31.99], [2.08, 3.38, 31.63], [4.53, 2.39, 31.26], [3.81, 4.47, 30.9], [0.34, 2.42, 30.69], [5.91, 4.44, 30.34], [2.07, 1.35, 29.96], [1.36, 3.34, 29.56], [4.16, 1.3, 29.41], [3.48, 3.36, 29.11], [5.9, 2.4, 28.62], [5.19, 4.5, 28.33], [1.69, 2.46, 27.99], [0.98, 4.51, 27.82], [3.45, 1.36, 27.44], [2.76, 3.45, 27.08], [5.48, 1.26, 26.81], [4.78, 3.51, 26.56], [4.19, 5.43, 37.62], [3.49, 7.47, 37.26], [6.29, 5.42, 37.08], [5.58, 7.49, 36.71], [1.75, 6.51, 36.35], [1.05, 8.58, 35.99], [3.84, 6.53, 35.8], [3.14, 8.56, 35.44], [5.58, 5.43, 35.08], [4.88, 7.47, 34.71], [1.39, 5.42, 34.53], [0.69, 7.49, 34.17], [3.13, 6.51, 33.81], [2.43, 8.58, 33.44], [5.22, 6.53, 33.26], [4.52, 8.56, 32.9], [0.69, 5.43, 32.54], [6.27, 7.47, 32.17], [2.78, 5.42, 31.99], [2.08, 7.49, 31.63], [4.53, 6.49, 31.28], [3.82, 8.57, 30.92], [0.33, 6.53, 30.71], [5.91, 8.56, 30.37], [2.05, 5.44, 29.96], [1.36, 7.45, 29.59], [4.15, 5.41, 29.45], [3.46, 7.46, 29.15], [5.89, 6.53, 28.72], [5.18, 8.54, 28.37], [1.66, 6.55, 28.02], [0.99, 8.59, 27.85], [3.4, 5.46, 27.54], [2.74, 7.54, 27.11], [5.5, 5.54, 26.94], [4.7, 7.47, 26.61]], "largest_force_eV_per_A": 0.18}, "notes_on_the_results": {"warnings": ["Relaxation hadn't settled in the joined cell (0.18 eV/Å)."]}, "run_times": ["structure search with the learned potential PET-MAD and D3 (252 atoms): 137 s on 16 vCPUs (Intel Xeon).", "r²SCAN+rVV10 potentials and edges of a bulk crystal in our DFT code (4 atoms): 5 s on 16 vCPUs (AMD EPYC).", "HSE06 band edges of a bulk crystal in our DFT code (4 atoms): 9 s on 16 vCPUs (AMD EPYC).", "r²SCAN+rVV10 relaxation of a slab in our DFT code, 6 runs (252 atoms): 3,607 to 4,325 s each on 60 vCPUs (AMD EPYC, Intel Xeon).", "r²SCAN+rVV10 single point of a slab in our DFT code, 2 runs (252 atoms): 907 to 1,093 s each on 60 vCPUs (Intel Xeon).", "r²SCAN+rVV10 relaxation of a slab in our DFT code, 3 runs (108 to 144 atoms): 243 to 587 s each on 16 vCPUs (Intel Xeon).", "r²SCAN+rVV10 single point of a slab in our DFT code, 3 runs (108 to 144 atoms): 161 to 567 s each on 16 vCPUs (AMD EPYC, Intel Xeon)."]}